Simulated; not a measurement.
{"material": "P-42₁c Pd₄S(001) on Fddd RuAl₂(101)", "family": "metals on semiconductors and insulators", "design": {"substrate": "RuAl2", "film": "Pd4S", "fit": 1}, "method": "One abrupt interface between two stoichiometric slabs in vacuum, at 0 K, with the film strained to the substrate. Indices are on the axes of each space group's standard setting. Each crystal was relaxed beforehand in r²SCAN+rVV10 in VASP. The learned potential PET-MAD ranked its faces and endings, and with D3 chose the arrangement, and but for magnetic metals and some other magnets set the film's thinning and inner displacements and each slab's far face, which DFT holds as they are. r²SCAN+rVV10 in our DFT code (PAW, 480 eV, dipole correction) relaxed up to 6 Å on each side of the interface, and the same atoms of each slab alone, for up to three pairs of endings. The values are those of the pair with the highest work of separation less the cost of its two cuts, which is the potential's less what the bare slabs gain in DFT. Band edges are those of the unstrained bulk crystals in HSE06, plus any spin–orbit shift from r²SCAN in VASP, lined up by the atoms' potentials in each slab's middle, and followed to the interface along any field there.", "check_against_measurements": {"summary": "The barriers were compared with published measurements on 249 pairs, whatever face was measured and with a pair's two barriers related by its measured gap, and were 0.45 eV off for electrons and 0.53 for holes (root mean square), with the largest misses on wide gaps. Their differences between two substrates under one metal beat predicting none, though for electrons only narrowly without the gaps of over 5 eV, but those between two metals on one substrate didn't: they were 0.44 eV off against 0.38, though 70% of those measured at 0.2 eV or more had the right sign. The works were compared with those of 62 pairs, mostly from liquid drops on ceramics or glass and then raised by 28% (the median by which the solid metals' calculated surface energies exceed their liquids' measured surface tensions), and were 0.76 J/m² too high on average, most of all on nitrides, SiC and diamond, and their differences were worse than predicting none (1.04 against 0.54 J/m²). The dipole is unchecked. Where two metals' barriers were calculated to differ by 0.65 eV or more, the measured difference was typically a third of that, so a ranking of metals is the calculation's, and may not hold in real contacts. The 25 electron barriers that were calculated at 0.6 eV or less, with 1.5 eV or more for holes, were 0.5 eV too low on average. About a fifth of the library was added after this comparison: most of its magnets, ordered alloys and semimetals, every crystal of over 24 atoms, and those with Pr, Nd or a noble gas. Eleven electron barriers with those metals, seven of them Cr's, were then 0.77 eV off, or 0.43 without Cr on BN, which was 2.2 eV too low. Three more were stopped unfinished.", "properties": {"electron barrier": {"bar": "missed, with an error in a change of substrate of 0.63 eV, against a bar of 0.40 and 1.31 for predicting no change", "least_change_taken_as_resolved": "0.65 eV"}, "hole barrier": {"bar": "missed, with an error in a change of substrate of 0.80 eV, against a bar of 0.40 and 1.71 for predicting no change", "least_change_taken_as_resolved": "0.8 eV"}}, "failed": {"a barrier's change between two metals on one substrate": "an error of 0.44 eV, against a bar of 0.40 and 0.38 for predicting no change", "work of separation": "an error in a change of 1.04 J/m², against a bar of 0.45 and 0.54 for predicting no change"}}, "known_limit": "Against measurements of liquid metals on crystals with a gap, this method's works of separation did worse than predicting no change. They are those of ideal, clean faces, and can be many times the measured ones, above all on diamond, SiC and nitrides.", "warnings": ["Nothing tests how far the two crystals would react in time, or whether this interface could be grown. Other faces, endings or oxygen contents can give very different values."], "caution": "Some of these results are doubtful; see the notes after them.", "substrate": {"formula": "RuAl2", "space_group": "Fddd", "lattice_lengths_A": [4.699, 7.963, 8.772], "face": "(101)", "cells_in_the_ending": 1, "outer_planes_before_relaxing": "Ru₂Al₄, Ru₂Al₄ at 2.1 Å", "on_the_relaxed_bare_face": "each element's outermost atom lies at a depth of 0.0 Å for Al and 0.3 Å for Ru", "hse06_gap_eV": 0.59, "r2scan_rvv10_gap_without_spin_orbit_coupling_eV": 0.18, "spin_orbit_coupling_included": true, "bare_ionisation_energy_eV": 4.54, "bare_electron_affinity_eV": 3.95}, "film": {"formula": "Pd4S", "space_group": "P-42_1c", "lattice_lengths_A": [5.136, 5.136, 5.599], "face": "(001)", "cells_in_the_ending": 1, "outer_planes_before_relaxing": "Pd₂, Pd₂ at 1.0 Å, S at 1.9 Å, Pd₂ at 2.8 Å", "on_the_relaxed_bare_face": "each element's outermost atom lies at a depth of 0.0 Å for Pd and 1.6 Å for S", "note": "The lattice lengths are the unstrained crystal's, and the bare levels the strained film's.", "bare_work_function_eV": 4.76}, "fit": "3 cells of Pd₄S(001) on 2 of RuAl₂(101), with [010] along [10-1], in 79.2 Å² and 207 atoms; the film is strained by +3.4% and −3.1% in the plane and +0.4% along its normal", "values": {"electron_barrier_eV": 0.82, "hole_barrier_eV": -0.23, "work_of_separation_J_per_m2": 4.12, "shortest_distance_across_A": 2.45, "interface_dipole_eV": -0.01}, "standard_errors": {"electron_barrier_eV": 0.23, "hole_barrier_eV": 0.23, "interface_dipole_eV": 0.23}, "definitions": {"electron_barrier_eV": "The substrate's conduction edge less the Fermi level.", "hole_barrier_eV": "The Fermi level less the substrate's valence edge.", "work_of_separation_J_per_m2": "The energy to part the interface into two relaxed slabs, with the film still strained.", "shortest_distance_across_A": "The shortest distance between an atom of the substrate and one of the film.", "interface_dipole_eV": "How far joining raises the film's levels against the substrate's, from where a common vacuum level puts them.", "standard_errors": "Rough allowances for tied endings, a field in a slab, charge in r²SCAN's bands or a semimetal's gap on the k-mesh. They aren't statistical, and leave out the method's own error."}, "search": ["the learned potential PET-MAD, with D3's dispersion, relaxed 30 placings of 3 pairs of endings, and has a work of separation of 4.31 J/m² for this one", "RuAl₂ ends, before relaxing and in one cell of its face, in Ru₂Al₄, Ru₂Al₄ at 2.1 Å", "Pd₄S ends, before relaxing and in one cell of its face, in Pd₂, Pd₂ at 1.0 Å, S at 1.9 Å, Pd₂ at 2.8 Å"], "other_endings": ["in the same DFT with Pd₄S ending in Pd₂, S at 0.9 Å, Pd₂ at 1.8 Å, Pd₂ at 2.8 Å, which ranks 0.96 J/m² behind: electron barrier 0.93 eV, hole barrier −0.33 eV, dipole −0.16 eV and work of separation 3.28 J/m², with a bare work function of 4.72 eV for Pd₄S and Pd–Al nearest across (its joined cell's furthest atom, of Pd, moved 0.58 Å; less sure, for charge in r²SCAN's own bands, a negative barrier and states deep in a bare slab's gap)", "in the same DFT with Pd₄S ending in S, Pd₂ at 0.9 Å, Pd₂ at 1.9 Å, S at 2.8 Å, which ranks 1.43 J/m² behind: electron barrier 0.85 eV, hole barrier −0.25 eV, dipole +0.49 eV and work of separation 2.67 J/m², with a bare work function of 5.29 eV for Pd₄S and S–Ru nearest across (its joined cell's furthest atom, of Pd, moved 0.61 Å; less sure, for charge in r²SCAN's own bands, a negative barrier, states deep in a bare slab's gap and the start of a reaction or of mixing)"], "bonding": "shortest distance across 2.45 Å (Pd–Al, the film's atom first); contacts within 1.17 times their covalent radii and 0.7 Å of both atoms' shortest: Pd–Al 30.3 per nm² at 2.45–2.75 Å, Pd–Ru 15.1 per nm² at 2.67–3.12 Å", "structure": {"cell_A": [[4.976, 0.0, 0.0], [0.0, 15.925, 0.0], [0.0, 0.0, 50.4]], "symbols": "Ru Ru Al Al Al Al Ru Ru Al Al Al Al Ru Ru Al Al Al Al Ru Ru Al Al Al Al Ru Ru Al Al Al Al Ru Ru Al Al Al Al Ru Ru Al Al Al Al Ru Ru Al Al Al Al Ru Ru Al Al Al Al Ru Ru Al Al Al Al Ru Ru Al Al Al Al Ru Ru Al Al Al Al Ru Ru Al Al Al Al Ru Ru Al Al Al Al Ru Ru Al Al Al Al Ru Ru Al Al Al Al Ru Ru Al Al Al Al Ru Ru Al Al Al Al Ru Ru Al Al Al Al Ru Ru Al Al Al Al Ru Ru Al Al Al Al Ru Ru Al Al Al Al S Pd Pd Pd Pd S Pd Pd Pd Pd S Pd Pd Pd Pd S Pd Pd Pd Pd S Pd Pd Pd Pd S Pd Pd Pd Pd S Pd Pd Pd Pd S Pd Pd Pd Pd S Pd Pd Pd Pd S Pd Pd Pd Pd S Pd Pd Pd Pd S Pd Pd Pd Pd S Pd Pd Pd Pd S Pd Pd Pd Pd S Pd Pd Pd Pd", "substrate_atoms": 132, "positions_from_the_learned_potential_A": [[3.59, 5.94, 7.77], [1.1, 4.01, 7.76], [3.57, 3.38, 7.43], [1.08, 6.58, 7.43], [3.67, 0.45, 7.56], [1.19, 1.53, 7.56], [2.51, 1.97, 9.71], [0.03, 0.02, 9.7], [2.47, 7.29, 9.62], [4.96, 2.66, 9.62], [2.56, 4.58, 9.68], [0.07, 5.37, 9.68], [1.41, 5.97, 11.77], [3.9, 3.98, 11.76], [1.4, 3.33, 11.72], [3.89, 6.62, 11.72], [1.45, 0.63, 11.72], [3.93, 1.36, 11.72], [0.3, 1.99, 13.81], [2.79, 0.0, 13.81], [0.3, 7.33, 13.81], [2.79, 2.62, 13.81], [0.3, 4.61, 13.81], [2.79, 5.34, 13.81], [4.17, 5.97, 15.88], [1.68, 3.98, 15.88], [4.17, 3.35, 15.88], [1.68, 6.6, 15.88], [4.17, 0.63, 15.88], [1.68, 1.36, 15.88], [3.06, 1.99, 17.95], [0.57, 0.0, 17.95], [3.06, 7.33, 17.95], [0.57, 2.62, 17.95], [3.06, 4.61, 17.95], [0.57, 5.34, 17.95], [1.95, 5.97, 20.02], [4.44, 3.98, 20.02], [1.95, 3.35, 20.02], [4.44, 6.6, 20.02], [1.95, 0.63, 20.02], [4.44, 1.36, 20.02], [0.84, 1.99, 22.09], [3.33, 0.0, 22.09], [0.84, 7.33, 22.09], [3.33, 2.62, 22.09], [0.84, 4.61, 22.09], [3.33, 5.34, 22.09], [4.7, 5.98, 24.12], [2.22, 3.97, 24.11], [4.72, 3.35, 24.17], [2.23, 6.62, 24.18], [4.7, 0.63, 24.18], [2.21, 1.37, 24.18], [3.6, 1.97, 26.25], [1.12, 0.02, 26.22], [3.65, 7.28, 26.28], [1.14, 2.65, 26.27], [3.52, 4.59, 26.19], [1.04, 5.38, 26.2], [2.53, 5.89, 28.16], [0.06, 4.05, 28.09], [2.55, 3.28, 28.4], [0.02, 6.61, 28.5], [2.48, 0.43, 28.36], [4.95, 1.58, 28.41], [3.59, 13.9, 7.77], [1.1, 11.97, 7.76], [3.57, 11.34, 7.43], [1.08, 14.54, 7.43], [3.67, 8.42, 7.56], [1.19, 9.49, 7.56], [2.51, 9.93, 9.71], [0.03, 7.98, 9.7], [2.47, 15.25, 9.62], [4.96, 10.62, 9.62], [2.56, 12.54, 9.68], [0.07, 13.33, 9.68], [1.41, 13.93, 11.77], [3.9, 11.94, 11.76], [1.4, 11.3, 11.72], [3.89, 14.58, 11.72], [1.45, 8.59, 11.72], [3.93, 9.33, 11.72], [0.3, 9.95, 13.81], [2.79, 7.96, 13.81], [0.3, 15.29, 13.81], [2.79, 10.58, 13.81], [0.3, 12.57, 13.81], [2.79, 13.3, 13.81], [4.17, 13.93, 15.88], [1.68, 11.94, 15.88], [4.17, 11.31, 15.88], [1.68, 14.56, 15.88], [4.17, 8.59, 15.88], [1.68, 9.32, 15.88], [3.06, 9.95, 17.95], [0.57, 7.96, 17.95], [3.06, 15.29, 17.95], [0.57, 10.58, 17.95], [3.06, 12.57, 17.95], [0.57, 13.3, 17.95], [1.95, 13.93, 20.02], [4.44, 11.94, 20.02], [1.95, 11.31, 20.02], [4.44, 14.56, 20.02], [1.95, 8.59, 20.02], [4.44, 9.32, 20.02], [0.84, 9.95, 22.09], [3.33, 7.96, 22.09], [0.84, 15.29, 22.09], [3.33, 10.58, 22.09], [0.84, 12.57, 22.09], [3.33, 13.3, 22.09], [4.71, 13.94, 24.11], [2.22, 11.94, 24.12], [4.72, 11.3, 24.18], [2.22, 14.57, 24.17], [4.68, 8.59, 24.18], [2.2, 9.33, 24.18], [3.61, 9.93, 26.22], [1.12, 7.98, 26.22], [3.63, 15.26, 26.25], [1.16, 10.64, 26.28], [3.52, 12.54, 26.21], [1.03, 13.32, 26.18], [2.52, 13.88, 28.07], [0.02, 12.01, 28.17], [2.53, 11.35, 28.53], [0.09, 14.61, 28.38], [2.48, 8.37, 28.33], [0.02, 9.52, 28.31], [4.18, 8.37, 42.97], [0.34, 10.24, 42.17], [3.05, 6.5, 42.17], [2.81, 9.19, 41.31], [0.57, 7.54, 41.31], [1.7, 11.03, 40.29], [3.46, 6.98, 39.45], [4.91, 9.76, 39.46], [0.96, 7.15, 38.42], [2.44, 9.59, 38.42], [4.18, 8.37, 37.52], [0.37, 10.24, 36.69], [3.02, 6.49, 36.68], [2.86, 9.15, 35.62], [0.54, 7.58, 35.62], [1.73, 11.04, 34.83], [3.45, 6.96, 33.85], [4.94, 9.8, 33.92], [1.03, 7.03, 32.8], [2.37, 9.68, 32.75], [4.24, 8.4, 32.23], [1.0, 10.85, 30.48], [3.42, 6.97, 30.59], [3.46, 9.64, 30.2], [0.96, 8.23, 30.29], [4.18, 3.06, 42.97], [0.34, 4.93, 42.17], [3.05, 1.19, 42.17], [2.81, 3.88, 41.31], [0.57, 2.23, 41.31], [1.7, 5.72, 40.29], [3.46, 1.67, 39.45], [4.91, 4.45, 39.46], [0.96, 1.84, 38.42], [2.44, 4.28, 38.42], [4.18, 3.06, 37.52], [0.37, 4.93, 36.69], [3.02, 1.18, 36.68], [2.86, 3.84, 35.62], [0.54, 2.28, 35.62], [1.72, 5.72, 34.84], [3.44, 1.66, 33.82], [4.91, 4.52, 33.91], [1.01, 1.66, 32.8], [2.35, 4.34, 32.81], [4.26, 3.12, 32.21], [1.0, 5.53, 30.49], [3.43, 1.62, 30.45], [3.51, 4.38, 30.35], [1.01, 2.91, 30.42], [4.18, 13.68, 42.97], [0.34, 15.55, 42.17], [3.05, 11.81, 42.17], [2.81, 14.5, 41.31], [0.57, 12.85, 41.31], [1.7, 0.41, 40.29], [3.46, 12.28, 39.45], [4.91, 15.07, 39.46], [0.96, 12.46, 38.42], [2.44, 14.9, 38.42], [4.18, 13.67, 37.52], [0.37, 15.55, 36.69], [3.02, 11.8, 36.68], [2.86, 14.46, 35.62], [0.54, 12.89, 35.62], [1.74, 0.42, 34.83], [3.46, 12.28, 33.85], [4.9, 15.17, 33.96], [1.02, 12.26, 32.83], [2.33, 14.94, 32.79], [4.32, 13.79, 32.24], [0.99, 0.25, 30.34], [3.44, 12.19, 30.84], [3.52, 14.91, 30.33], [1.03, 13.51, 30.43]], "relaxed_positions_A": [[3.59, 5.94, 7.77], [1.1, 4.01, 7.76], [3.57, 3.38, 7.43], [1.08, 6.58, 7.43], [3.67, 0.45, 7.56], [1.19, 1.53, 7.56], [2.51, 1.97, 9.71], [0.03, 0.02, 9.7], [2.47, 7.29, 9.62], [4.96, 2.66, 9.62], [2.56, 4.58, 9.68], [0.07, 5.37, 9.68], [1.41, 5.97, 11.77], [3.9, 3.98, 11.76], [1.4, 3.33, 11.72], [3.89, 6.62, 11.72], [1.45, 0.63, 11.72], [3.93, 1.36, 11.72], [0.3, 1.99, 13.81], [2.79, 0.0, 13.81], [0.3, 7.33, 13.81], [2.79, 2.62, 13.81], [0.3, 4.61, 13.81], [2.79, 5.34, 13.81], [4.17, 5.97, 15.88], [1.68, 3.98, 15.88], [4.17, 3.35, 15.88], [1.68, 6.6, 15.88], [4.17, 0.63, 15.88], [1.68, 1.36, 15.88], [3.06, 1.99, 17.95], [0.57, 0.0, 17.95], [3.06, 7.33, 17.95], [0.57, 2.62, 17.95], [3.06, 4.61, 17.95], [0.57, 5.34, 17.95], [1.95, 5.97, 20.02], [4.44, 3.98, 20.02], [1.95, 3.35, 20.02], [4.44, 6.6, 20.02], [1.95, 0.63, 20.02], [4.44, 1.36, 20.02], [0.84, 1.99, 22.09], [3.33, 0.0, 22.09], [0.84, 7.33, 22.09], [3.33, 2.62, 22.09], [0.84, 4.61, 22.09], [3.33, 5.34, 22.09], [4.71, 5.98, 24.14], [2.23, 3.97, 24.14], [4.72, 3.33, 24.16], [2.23, 6.62, 24.16], [4.71, 0.62, 24.17], [2.22, 1.37, 24.18], [3.63, 1.97, 26.26], [1.14, 0.02, 26.26], [3.66, 7.27, 26.27], [1.16, 2.66, 26.26], [3.56, 4.57, 26.19], [1.07, 5.39, 26.19], [2.58, 5.86, 28.17], [0.11, 4.1, 28.13], [2.6, 3.26, 28.41], [0.09, 6.65, 28.48], [2.5, 0.43, 28.36], [4.98, 1.58, 28.4], [3.59, 13.9, 7.77], [1.1, 11.97, 7.76], [3.57, 11.34, 7.43], [1.08, 14.54, 7.43], [3.67, 8.42, 7.56], [1.19, 9.49, 7.56], [2.51, 9.93, 9.71], [0.03, 7.98, 9.7], [2.47, 15.25, 9.62], [4.96, 10.62, 9.62], [2.56, 12.54, 9.68], [0.07, 13.33, 9.68], [1.41, 13.93, 11.77], [3.9, 11.94, 11.76], [1.4, 11.3, 11.72], [3.89, 14.58, 11.72], [1.45, 8.59, 11.72], [3.93, 9.33, 11.72], [0.3, 9.95, 13.81], [2.79, 7.96, 13.81], [0.3, 15.29, 13.81], [2.79, 10.58, 13.81], [0.3, 12.57, 13.81], [2.79, 13.3, 13.81], [4.17, 13.93, 15.88], [1.68, 11.94, 15.88], [4.17, 11.31, 15.88], [1.68, 14.56, 15.88], [4.17, 8.59, 15.88], [1.68, 9.32, 15.88], [3.06, 9.95, 17.95], [0.57, 7.96, 17.95], [3.06, 15.29, 17.95], [0.57, 10.58, 17.95], [3.06, 12.57, 17.95], [0.57, 13.3, 17.95], [1.95, 13.93, 20.02], [4.44, 11.94, 20.02], [1.95, 11.31, 20.02], [4.44, 14.56, 20.02], [1.95, 8.59, 20.02], [4.44, 9.32, 20.02], [0.84, 9.95, 22.09], [3.33, 7.96, 22.09], [0.84, 15.29, 22.09], [3.33, 10.58, 22.09], [0.84, 12.57, 22.09], [3.33, 13.3, 22.09], [4.71, 13.94, 24.14], [2.22, 11.94, 24.15], [4.72, 11.3, 24.16], [2.23, 14.58, 24.16], [4.7, 8.58, 24.18], [2.21, 9.33, 24.18], [3.62, 9.93, 26.25], [1.13, 7.98, 26.25], [3.65, 15.25, 26.25], [1.17, 10.65, 26.26], [3.56, 12.53, 26.22], [1.07, 13.33, 26.2], [2.56, 13.84, 28.13], [0.08, 12.03, 28.19], [2.57, 11.27, 28.47], [0.13, 14.65, 28.39], [2.53, 8.36, 28.34], [0.07, 9.52, 28.32], [4.19, 8.36, 42.99], [0.35, 10.23, 42.2], [3.06, 6.49, 42.19], [2.82, 9.18, 41.33], [0.58, 7.53, 41.33], [1.71, 11.02, 40.32], [3.47, 6.97, 39.47], [4.92, 9.75, 39.48], [0.97, 7.14, 38.44], [2.45, 9.58, 38.45], [4.19, 8.36, 37.54], [0.38, 10.23, 36.71], [3.03, 6.48, 36.71], [2.87, 9.14, 35.65], [0.55, 7.57, 35.64], [1.72, 11.01, 34.85], [3.48, 6.91, 33.91], [4.95, 9.79, 33.9], [1.06, 7.01, 32.83], [2.4, 9.67, 32.76], [4.24, 8.33, 32.27], [1.03, 10.89, 30.5], [3.47, 7.0, 30.53], [3.5, 9.66, 30.21], [1.0, 8.27, 30.3], [4.19, 3.05, 42.99], [0.35, 4.92, 42.2], [3.06, 1.18, 42.19], [2.82, 3.87, 41.33], [0.58, 2.22, 41.33], [1.71, 5.71, 40.32], [3.47, 1.66, 39.47], [4.92, 4.44, 39.48], [0.97, 1.83, 38.44], [2.45, 4.27, 38.45], [4.19, 3.05, 37.54], [0.38, 4.92, 36.71], [3.03, 1.17, 36.71], [2.87, 3.83, 35.65], [0.55, 2.26, 35.64], [1.71, 5.69, 34.85], [3.46, 1.61, 33.87], [4.93, 4.49, 33.91], [1.03, 1.68, 32.85], [2.37, 4.34, 32.83], [4.25, 3.08, 32.22], [1.03, 5.58, 30.49], [3.45, 1.67, 30.41], [3.54, 4.39, 30.37], [1.02, 2.96, 30.43], [4.19, 13.67, 42.99], [0.35, 15.54, 42.2], [3.06, 11.8, 42.19], [2.82, 14.49, 41.33], [0.58, 12.84, 41.33], [1.71, 0.4, 40.32], [3.47, 12.27, 39.47], [4.92, 15.06, 39.48], [0.97, 12.45, 38.44], [2.45, 14.89, 38.45], [4.19, 13.66, 37.54], [0.38, 15.54, 36.71], [3.03, 11.79, 36.71], [2.87, 14.45, 35.65], [0.55, 12.88, 35.64], [1.74, 0.41, 34.84], [3.47, 12.24, 33.86], [4.91, 15.13, 33.94], [1.03, 12.28, 32.87], [2.36, 14.95, 32.81], [4.29, 13.74, 32.26], [1.01, 0.29, 30.33], [3.47, 12.27, 30.67], [3.52, 14.95, 30.35], [1.03, 13.54, 30.44]], "largest_force_eV_per_A": 0.058}, "notes_on_the_results": {"warnings": ["Alone, the slab of RuAl₂ has states deep in its gap, as a face that isn't fully reconstructed does. Its bare levels, the dipole and the work may therefore be far from a real surface's, and so may the line-up where the crystals hardly bond.", "The Fermi level has reached r²SCAN's own valence band, whose carriers hold it back, so the barriers are less sure. The edges are read just behind the relaxed atoms.", "A negative barrier's size isn't reliable, since the edges were corrected after the charge had settled, and the k-mesh misses the band's extremum. It means that there is little or no barrier, and that the other is about the gap.", "The crystals have begun to react or mix, and the values include that. These atoms have lost at least half of their shortest bonds to their own crystal, and are bonded to the other: 3 Pd of Pd₄S (from S to Al)."]}, "run_times": ["structure search with the learned potential PET-MAD and D3 (207 atoms): 426 s on 16 vCPUs (AMD EPYC).", "r²SCAN+rVV10 potentials and edges of a bulk crystal in our DFT code (6 atoms): 6 s on 16 vCPUs (AMD EPYC).", "HSE06 band edges of a bulk crystal in our DFT code (6 atoms): 12 s on 16 vCPUs (Intel Xeon).", "r²SCAN+rVV10 relaxation of a slab in our DFT code, 7 runs (75 to 207 atoms): 140 to 1,558 s each on 16 vCPUs (AMD EPYC, Intel Xeon).", "r²SCAN+rVV10 single point of a slab in our DFT code, 3 runs (207 atoms): 336 to 743 s each on 60 vCPUs (AMD EPYC, Intel Xeon).", "r²SCAN+rVV10 single point of a slab in our DFT code, 4 runs (75 to 132 atoms): 218 to 251 s each on 16 vCPUs (Intel Xeon)."]}